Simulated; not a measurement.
{"property": "local vibrational modes of a defect", "host": "polar orthorhombic HfO₂", "formula": "HfO2", "defect": "Si on a site of Hf paired with Ta on a site of Hf", "symbol": "Si_Hf–Ta_Hf", "charge": "+1", "space_group_of_the_host": "Pca2_1", "series": ["Local modes of Si on a site of Hf paired with another defect, in polar orthorhombic HfO₂", "Local modes of Si_Hf–Ta_Hf in polar orthorhombic HfO₂, by charge", "Local modes of Si_Hf–Ta_Hf(+1) across hosts"], "method": "Every value is calculated by DFT, and not measured, in the plane-wave PAW program VASP 6.6.1, and is in the meta-GGA r²SCAN unless it's under another method's name. The cell has 96 sites, on the lattice of r²SCAN in our DFT code, with one mean-value k-point, a cutoff of 500 eV and the PAW files Hf_sv_GW, O_GW_new, Si and Ta_sv_GW. Its charge has a uniform background, and its forces no correction for that. Each run began with a rough one in PBEsol, from neutral atoms, whose mismatch in charge can set off a BRMIX warning there. The form and spin that it starts from were the lowest at this charge in HSE06, in a search of many sites, shapes and spins in our DFT code, on an earlier build, in which this charge is stable for some Fermi levels. That leaves out states whose carrier spreads into the host's bands. Such a search misses a lower form in about 4% of cases. r²SCAN relaxed that start, and moved the light atom (Si#1) by ±0.02 Å along three axes. The other force constants began as the perfect supercell's in r²SCAN, with guessed springs for new bonds. Those that a local mode needs were then calculated, by further moves along it, until at least 95% of it lay along calculated moves. That analysis is by our own code. To compare methods, the screened hybrid HSE06 and the GGAs PBEsol and RPBE were each set to relax the defect in that cell, and to move it there along the highest of those modes, up to three (only the highest of a degenerate set), allowing for a small change in their shape. All keep that one lattice. Each method's own would change its values. There is no dispersion term, spin–orbit coupling, temperature or zero-point expansion of the lattice.", "lab_check": "For modes of heavier atoms, r²SCAN passed a check against 45 measured lines in semiconductors, with none in an oxide. It found no mode for one. Its harmonic values of the rest were 2.0% off on average and 9% at worst, and its changes between defects in one host were 8% off, with the right sign in 269 of the 270 that were over 3%. HSE06 was about 2% off, and PBEsol and RPBE 3 to 4% too low. Over both H and heavier atoms, 45 isotope shifts were 4.6% off. Most of the measured lines were read in abstracts, reviews and tables, and no mode in a gap of the host's bands was among them.", "known_error": "In 95 defects in oxides, nitrides and other crystals with wide gaps, a cell of about twice this size changed local modes by 0.5% on average and 2.6% at most, but for one that relaxed otherwise. A 2×2×2 k-mesh changed those of about 120 defects by 0.2% on average and 3% at most. Harder PAW files at 950 eV changed 115 defects' modes by 0.5% on average and 7% at most. Moving every atom changed three defects' by at most 0.2%. A mode near a band's edge can count as local in one cell and not in another, and one can be missed if it's weakly localised, above all in a gap, or if it lies mostly on a displaced neighbour. Under 1,000 cm⁻¹ HSE06's values, which come from its forces, are now and then rough. ", "definitions": "A local mode here lies outside the perfect crystal's phonon bands (over 1% above their top, or in a gap and 2.5% clear of them), and has at least 30% of its kinetic energy on the light atoms and their neighbours. The defect's other atoms may have modes of their own, which are given apart, and only where they were calculated and lie over 2% above the bands. The point group is that of the atoms within about 3 Å of the defect, to 0.05 Å. Modes that it makes degenerate are given as one, at their mean, since the cell's shape and its k-points can split them, and can lower the point group too. Wavenumbers are harmonic unless they're called anharmonic, and are for each element's commonest isotope. Whether a mode shows in infrared absorption or Raman scattering isn't calculated. A light atom's force constants and own wavenumbers are with every other atom held, along its three principal axes, and aren't lines of a spectrum. Its quartiles are those of the wavenumbers among which its kinetic energy along that axis is shared once all atoms move. Inside the host's bands these are rough, since they rest mostly on the perfect crystal's force constants, and are no sharp lines. A small v is a vacancy.", "notes": ["In the search r²SCAN preferred a somewhat different structure, so in r²SCAN this one may be metastable.", "RPBE has no values, as by our test it relaxed to another structure, or put the unpaired electrons elsewhere."], "structure_in_r²SCAN": {"shape": "One Si lies 0.63 Å from a 7-fold site of Hf, with 4 O at 1.65 to 1.70 Å. One Ta lies on a 7-fold site of Hf, with 7 O at 1.91 to 2.43 Å. Those two atoms are 4.12 Å apart.", "point_group": "C1", "atoms_Å": {"Si#1": "0.000 0.000 0.000", "O#2": "-1.149 1.024 -0.589", "O#3": "1.416 0.656 -0.605", "O#4": "0.178 0.433 1.623", "O#5": "0.262 -1.373 -0.965", "Ta#6": "-2.982 -2.834 0.198"}, "largest_force_left_eV/Å": 0.006}, "electrons_in_r²SCAN": {"net_spin_μB": 0, "least_gap_within_one_spin_at_the_k_point_eV": 4.55, "energies_of_other_net_spins_above_it_unrelaxed_eV": {"2 μB": 4.68}}, "top_of_the_host's_phonon_bands_in_r²SCAN": "786 cm⁻¹, from the force constants of a perfect cell of 144 sites. Those lack the long-range field of the longest longitudinal optical waves, which may lie higher, or in a gap. Without that field a gap among the optical bands can also close, and a mode in it then isn't listed.", "local_modes": [{"r²SCAN_wavenumber_cm⁻¹": 877, "degeneracy": 1, "lies": "12% above the host's phonon bands", "shares_of_its_kinetic_energy": {"O#3": 0.39, "Si#1": 0.25, "O#2": 0.14, "O#5": 0.14}, "moves_for_a_longest_of_1": {"Si#1": "-0.55 0.24 0.11", "O#2": "0.45 -0.36 0.21", "O#3": "0.78 0.63 -0.07", "O#5": "-0.09 -0.53 -0.28"}, "changes_of_bonds_with_those_moves": {"Si#1–O#2": -1.1, "Si#1–O#3": 1.34, "Si#1–O#4": -0.14, "Si#1–O#5": 0.91}, "isotopes_in_r²SCAN": [{"change": "³⁰Si in place of ²⁸Si at Si#1", "wavenumber_cm⁻¹": 868, "shift_cm⁻¹": -9.4}, {"change": "¹⁸O in place of ¹⁶O at O#3", "wavenumber_cm⁻¹": 847, "shift_cm⁻¹": -30.0}], "by_method_cm⁻¹": {"r²SCAN": 877, "HSE06": 896, "PBEsol": 815}, "methods'_range_as_%_of_their_mean": 9.4}, {"r²SCAN_wavenumber_cm⁻¹": 877, "degeneracy": 1, "lies": "11% above the host's phonon bands", "motion": "It mainly stretches O#2–Si#1.", "shares_of_its_kinetic_energy": {"O#2": 0.47, "O#3": 0.26, "Si#1": 0.15, "O#5": 0.04}, "moves_for_a_longest_of_1": {"Si#1": "0.17 -0.32 0.22", "O#2": "-0.73 0.59 -0.33", "O#3": "0.57 0.47 -0.05", "O#4": "-0.01 0.06 0.09", "O#5": "-0.09 -0.24 -0.14"}, "changes_of_bonds_with_those_moves": {"Si#1–O#2": 1.39, "Si#1–O#3": 0.75}, "isotopes_in_r²SCAN": [{"change": "³⁰Si in place of ²⁸Si at Si#1", "wavenumber_cm⁻¹": 875, "shift_cm⁻¹": -2.0}], "by_method_cm⁻¹": {"r²SCAN": 877, "HSE06": 889, "PBEsol": 828}, "methods'_range_as_%_of_their_mean": 7.1}, {"r²SCAN_wavenumber_cm⁻¹": 809, "degeneracy": 1, "lies": "3% above the host's phonon bands, but so near them that the longest longitudinal optical waves, which the cell lacks, may reach it", "shares_of_its_kinetic_energy": {"Si#1": 0.32, "O#4": 0.19, "O#5": 0.15, "O#3": 0.05}, "moves_for_a_longest_of_1": {"Si#1": "-0.30 -0.50 -0.79", "O#2": "0.20 -0.11 0.16", "O#3": "0.42 0.32 -0.01", "O#4": "0.08 0.31 0.95", "O#5": "0.08 0.71 0.52"}, "changes_of_bonds_with_those_moves": {"Si#1–O#2": -0.45, "Si#1–O#3": 0.65, "Si#1–O#4": 1.91, "Si#1–O#5": -1.66}, "isotopes_in_r²SCAN": [{"change": "³⁰Si in place of ²⁸Si at Si#1", "wavenumber_cm⁻¹": 800, "shift_cm⁻¹": -8.2}], "by_method_cm⁻¹": {"r²SCAN": 809, "HSE06": 835, "PBEsol": 767}, "methods'_range_as_%_of_their_mean": 8.4}], "light_atoms_in_r²SCAN": [{"atom": "Si#1", "neighbours_Å": {"O#2": 1.648, "O#3": 1.674, "O#4": 1.69, "O#5": 1.698}, "principal_axes": [{"axis": "0.60 -0.64 -0.47", "force_constant_eV/Å²": 39.8, "own_wavenumber_cm⁻¹": 622, "quartiles_cm⁻¹": [350, 580, 810]}, {"axis": "0.62 0.00 0.79", "force_constant_eV/Å²": 36.2, "own_wavenumber_cm⁻¹": 593, "quartiles_cm⁻¹": [350, 500, 810]}, {"axis": "0.51 0.77 -0.39", "force_constant_eV/Å²": 25.9, "own_wavenumber_cm⁻¹": 502, "quartiles_cm⁻¹": [230, 390, 670]}]}], "bonds_by_method_Å": {"mean from Si#1 to O#2, O#3, O#4 and O#5": {"r²SCAN": 1.677, "HSE06": 1.667, "PBEsol": 1.705}}, "host_crystal": {"primitive_cell_Å": ["0.0000 5.0301 0.0000", "0.0000 0.0000 5.0588", "5.2461 0.0000 0.0000"], "supercell_matrices": {"96 sites": [[0, 0, 2], [1, 2, 0], [-2, 0, 1]]}}, "run_times": ["r²SCAN relaxation, force constants and local modes, in VASP, in the small cell (96 atoms): 4,896 s on 16 vCPUs (Intel Xeon).", "HSE06 relaxation and displacements, in VASP, in the small cell (96 atoms): 14,322 s on 32 vCPUs (Intel Xeon).", "PBEsol relaxation and displacements, in VASP, in the small cell (96 atoms): 2,047 s on 16 vCPUs (Intel Xeon).", "RPBE relaxation and displacements, in VASP, in the small cell (96 atoms): 2,095 s on 16 vCPUs (AMD EPYC).", "r²SCAN single point at another spin, in VASP, in the small cell (96 atoms): 410 s on 32 vCPUs (AMD EPYC)."]}